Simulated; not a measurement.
{"material": "Fd-3m LaMg₂(111) on P2₁/m V₂O₅(001)", "family": "metals on semiconductors and insulators", "design": {"substrate": "V2O5", "film": "LaMg2", "fit": 1}, "method": "One abrupt interface between two stoichiometric slabs in vacuum, at 0 K, with the film strained to the substrate. Indices are on the axes of each space group's standard setting. Each crystal was relaxed beforehand in r²SCAN+rVV10 in VASP. The learned potential PET-MAD ranked its faces and endings, and with D3 chose the arrangement, and but for magnetic metals and some other magnets set the film's thinning and inner displacements and each slab's far face, which DFT holds as they are. r²SCAN+rVV10 in our DFT code (PAW, 480 eV, dipole correction) relaxed up to 6 Å on each side of the interface, and the same atoms of each slab alone, for up to three pairs of endings. The values are those of the pair with the highest work of separation less the cost of its two cuts, which is the potential's less what the bare slabs gain in DFT. Band edges are those of the unstrained bulk crystals in HSE06, plus any spin–orbit shift from r²SCAN in VASP, lined up by the atoms' potentials in each slab's middle, and followed to the interface along any field there.", "check_against_measurements": {"summary": "The barriers were compared with published measurements on 249 pairs, whatever face was measured and with a pair's two barriers related by its measured gap, and were 0.45 eV off for electrons and 0.53 for holes (root mean square), with the largest misses on wide gaps. Their differences between two substrates under one metal beat predicting none, though for electrons only narrowly without the gaps of over 5 eV, but those between two metals on one substrate didn't: they were 0.44 eV off against 0.38, though 70% of those measured at 0.2 eV or more had the right sign. The works were compared with those of 62 pairs, mostly from liquid drops on ceramics or glass and then raised by 28% (the median by which the solid metals' calculated surface energies exceed their liquids' measured surface tensions), and were 0.76 J/m² too high on average, most of all on nitrides, SiC and diamond, and their differences were worse than predicting none (1.04 against 0.54 J/m²). The dipole is unchecked. Where two metals' barriers were calculated to differ by 0.65 eV or more, the measured difference was typically a third of that, so a ranking of metals is the calculation's, and may not hold in real contacts. The 25 electron barriers that were calculated at 0.6 eV or less, with 1.5 eV or more for holes, were 0.5 eV too low on average. About a fifth of the library was added after this comparison: most of its magnets, ordered alloys and semimetals, every crystal of over 24 atoms, and those with Pr, Nd or a noble gas. Eleven electron barriers with those metals, seven of them Cr's, were then 0.77 eV off, or 0.43 without Cr on BN, which was 2.2 eV too low. Three more were stopped unfinished.", "properties": {"electron barrier": {"bar": "missed, with an error in a change of substrate of 0.63 eV, against a bar of 0.40 and 1.31 for predicting no change", "least_change_taken_as_resolved": "0.65 eV"}, "hole barrier": {"bar": "missed, with an error in a change of substrate of 0.80 eV, against a bar of 0.40 and 1.71 for predicting no change", "least_change_taken_as_resolved": "0.8 eV"}}, "failed": {"a barrier's change between two metals on one substrate": "an error of 0.44 eV, against a bar of 0.40 and 0.38 for predicting no change", "work of separation": "an error in a change of 1.04 J/m², against a bar of 0.45 and 0.54 for predicting no change"}}, "known_limit": "Against measurements of liquid metals on crystals with a gap, this method's works of separation did worse than predicting no change. They are those of ideal, clean faces, and can be many times the measured ones, above all on diamond, SiC and nitrides.", "warnings": ["Nothing tests how far the two crystals would react in time, or whether this interface could be grown. Other faces, endings or oxygen contents can give very different values."], "caution": "Some of these results are doubtful; see the notes after them.", "substrate": {"formula": "V2O5", "space_group": "P2_1/m", "lattice_lengths_A": [6.248, 3.549, 6.996], "face": "(001)", "cells_in_the_ending": 1, "outer_planes_before_relaxing": "O, VO at 1.5 Å, O₂ at 2.2 Å, V at 2.8 Å", "on_the_relaxed_bare_face": "each element's outermost atom lies at a depth of 0.0 Å for O and 1.5 Å for V", "hse06_gap_eV": 2.83, "r2scan_rvv10_gap_without_spin_orbit_coupling_eV": 1.75, "spin_orbit_coupling_included": false, "bare_ionisation_energy_eV": 9.77, "bare_electron_affinity_eV": 6.94}, "film": {"formula": "LaMg2", "space_group": "Fd-3m", "lattice_lengths_A": [8.759, 8.759, 8.759], "face": "(111)", "cells_in_the_ending": 1, "outer_planes_before_relaxing": "La, Mg at 0.6 Å, La at 1.3 Å", "on_the_relaxed_bare_face": "each element's outermost atom lies at a depth of 0.0 Å for La and 0.4 Å for Mg", "note": "The lattice lengths are the unstrained crystal's, and the bare levels the strained film's.", "bare_work_function_eV": 3.12}, "fit": "2 cells of LaMg₂(111) on 3 of V₂O₅(001), with [10-1] along [100], in 66.5 Å² and 162 atoms; the film is strained by +0.9% and −0.8% in the plane and +0.1% along its normal", "values": {"electron_barrier_eV": 0.24, "hole_barrier_eV": 2.59, "work_of_separation_J_per_m2": 4.9, "shortest_distance_across_A": 1.98, "interface_dipole_eV": -4.06}, "standard_errors": {"electron_barrier_eV": 0.2, "hole_barrier_eV": 0.2, "interface_dipole_eV": 0.2}, "definitions": {"electron_barrier_eV": "The substrate's conduction edge less the Fermi level.", "hole_barrier_eV": "The Fermi level less the substrate's valence edge.", "work_of_separation_J_per_m2": "The energy to part the interface into two relaxed slabs, with the film still strained.", "shortest_distance_across_A": "The shortest distance between an atom of the substrate and one of the film.", "interface_dipole_eV": "How far joining raises the film's levels against the substrate's, from where a common vacuum level puts them.", "standard_errors": "Rough allowances for tied endings, a field in a slab, charge in r²SCAN's bands or a semimetal's gap on the k-mesh. They aren't statistical, and leave out the method's own error."}, "search": ["the learned potential PET-MAD, with D3's dispersion, relaxed 32 placings of 2 pairs of endings, and has a work of separation of 4.81 J/m² for this one", "V₂O₅ ends, before relaxing and in one cell of its face, in O, VO at 1.5 Å, O₂ at 2.2 Å, V at 2.8 Å", "LaMg₂ ends, before relaxing and in one cell of its face, in La, Mg at 0.6 Å, La at 1.3 Å"], "other_endings": ["in the same DFT with LaMg₂ ending in Mg₃, La at 1.9 Å, Mg at 2.5 Å, which ranks 1.28 J/m² behind: electron barrier 0.27 eV, hole barrier 2.56 eV, dipole −3.37 eV and work of separation 3.61 J/m², with a bare work function of 3.83 eV for LaMg₂ and Mg–O nearest across (its joined cell's furthest atom, of Mg, moved 1.09 Å; less sure, for charge in r²SCAN's own bands)"], "bonding": "shortest distance across 1.98 Å (Mg–O, the film's atom first); contacts within 1.17 times their covalent radii and 0.7 Å of both atoms' shortest: Mg–O 13.5 per nm² at 1.98–2.41 Å, La–O 27.1 per nm² at 2.18–2.86 Å, La–V 1.5 per nm² at 3.10 Å", "structure": {"cell_A": [[0.0, 6.248, 0.0], [-10.647, 0.0, 0.0], [0.0, 0.0, 48.0]], "symbols": "O O V O O V O O V O O V O O O O V O O V O O V O O V O O O O V O O V O O V O O V O O O O V O O V O O V O O V O O O O V O O V O O V O O V O O O O V O O V O O V O O V O O O O V O O V O O V O O V O O O O V O O V O O V O O V O O O O V O O V O O V O O V O O Mg Mg Mg La Mg La Mg Mg Mg La Mg La Mg Mg Mg La Mg La Mg Mg Mg La Mg La Mg Mg Mg La Mg La Mg Mg Mg La Mg La", "substrate_atoms": 126, "positions_from_the_learned_potential_A": [[-4.43, 1.88, 6.94], [-4.44, 5.88, 8.32], [-4.43, 1.48, 8.45], [-6.21, 1.51, 9.06], [-4.44, 3.38, 9.19], [-4.44, 4.91, 9.75], [-6.21, 5.21, 10.21], [-4.44, 0.82, 10.69], [-6.21, 1.13, 11.13], [-6.21, 2.66, 11.66], [-4.44, 4.53, 11.83], [-6.21, 4.57, 12.44], [-6.21, 0.15, 12.56], [-4.44, 1.95, 13.94], [-6.21, 4.15, 13.95], [-4.44, 5.95, 15.32], [-4.44, 1.55, 15.46], [-6.21, 1.56, 16.06], [-4.44, 3.43, 16.21], [-4.44, 4.97, 16.75], [-6.21, 5.29, 17.22], [-4.44, 0.85, 17.66], [-6.21, 1.16, 18.13], [-6.21, 2.71, 18.66], [-4.44, 4.58, 18.82], [-6.21, 4.58, 19.42], [-6.21, 0.19, 19.56], [-4.44, 1.99, 20.93], [-6.21, 4.18, 20.94], [-4.35, 6.02, 22.38], [-4.42, 1.55, 22.42], [-6.2, 1.57, 23.03], [-4.38, 3.34, 23.25], [-4.4, 4.88, 23.72], [-6.2, 5.34, 24.16], [-4.45, 0.88, 24.93], [-6.21, 1.04, 24.92], [-6.08, 2.77, 25.56], [-4.65, 4.35, 27.2], [-5.9, 4.52, 25.88], [-6.2, 0.24, 26.79], [-6.98, 2.92, 28.52], [-0.88, 1.88, 6.94], [-0.89, 5.88, 8.32], [-0.89, 1.48, 8.45], [-2.66, 1.51, 9.06], [-0.89, 3.38, 9.19], [-0.89, 4.91, 9.75], [-2.66, 5.21, 10.21], [-0.89, 0.82, 10.69], [-2.67, 1.13, 11.13], [-2.66, 2.66, 11.66], [-0.89, 4.53, 11.83], [-2.66, 4.57, 12.44], [-2.66, 0.15, 12.56], [-0.89, 1.95, 13.94], [-2.66, 4.15, 13.95], [-0.89, 5.95, 15.32], [-0.89, 1.55, 15.46], [-2.66, 1.56, 16.06], [-0.89, 3.43, 16.21], [-0.89, 4.97, 16.75], [-2.66, 5.29, 17.22], [-0.89, 0.85, 17.66], [-2.66, 1.16, 18.13], [-2.66, 2.71, 18.66], [-0.89, 4.58, 18.82], [-2.66, 4.58, 19.42], [-2.66, 0.19, 19.56], [-0.89, 1.99, 20.93], [-2.66, 4.18, 20.94], [-0.9, 6.0, 22.57], [-0.89, 1.65, 22.45], [-2.61, 1.55, 23.23], [-0.89, 3.41, 23.29], [-0.9, 4.93, 23.87], [-2.7, 5.29, 24.43], [-0.85, 0.89, 25.29], [-2.68, 1.08, 25.08], [-2.86, 2.75, 25.75], [-0.89, 4.6, 25.89], [-2.92, 4.45, 26.18], [-2.97, 0.23, 27.04], [-2.28, 4.13, 28.05], [-7.98, 1.88, 6.94], [-7.99, 5.88, 8.32], [-7.98, 1.48, 8.45], [-9.76, 1.51, 9.06], [-7.99, 3.38, 9.19], [-7.99, 4.91, 9.75], [-9.76, 5.21, 10.21], [-7.99, 0.82, 10.69], [-9.76, 1.13, 11.13], [-9.76, 2.66, 11.66], [-7.99, 4.53, 11.83], [-9.76, 4.57, 12.44], [-9.76, 0.15, 12.56], [-7.99, 1.95, 13.94], [-9.76, 4.15, 13.95], [-7.99, 5.95, 15.32], [-7.99, 1.55, 15.46], [-9.76, 1.56, 16.06], [-7.99, 3.43, 16.21], [-7.99, 4.97, 16.75], [-9.76, 5.29, 17.22], [-7.99, 0.85, 17.66], [-9.76, 1.16, 18.13], [-9.76, 2.71, 18.66], [-7.99, 4.58, 18.82], [-9.76, 4.58, 19.42], [-9.76, 0.19, 19.56], [-7.99, 1.99, 20.93], [-9.76, 4.18, 20.94], [-8.06, 6.0, 22.22], [-7.99, 1.73, 22.46], [-9.8, 1.55, 23.17], [-8.0, 3.46, 23.23], [-7.98, 5.09, 23.57], [-9.71, 5.28, 24.36], [-7.96, 0.76, 24.71], [-9.71, 1.05, 25.03], [-9.6, 2.68, 25.7], [-7.83, 4.56, 26.09], [-9.62, 4.37, 26.09], [-9.24, 0.46, 27.08], [-9.79, 4.02, 28.03], [-2.39, 4.24, 41.06], [-2.38, 1.13, 41.05], [-5.05, 5.82, 41.05], [-5.05, 2.69, 39.27], [-1.49, 2.69, 38.61], [-3.26, 5.82, 38.05], [-0.6, 1.13, 36.13], [-0.6, 4.25, 36.13], [-3.26, 2.69, 36.13], [-3.26, 5.82, 34.24], [-5.04, 2.69, 33.6], [-1.47, 2.7, 33.03], [-4.08, 1.1, 31.01], [-4.15, 4.22, 31.29], [-1.48, 5.9, 31.22], [-1.1, 3.01, 29.49], [-3.73, 5.35, 28.63], [-4.73, 1.98, 27.44], [-7.71, 1.12, 41.06], [-7.7, 4.26, 41.05], [-10.37, 2.69, 41.05], [-10.37, 5.81, 39.27], [-6.81, 5.82, 38.61], [-8.58, 2.69, 38.05], [-5.92, 4.25, 36.13], [-5.92, 1.13, 36.13], [-8.58, 5.82, 36.13], [-8.58, 2.69, 34.24], [-10.36, 5.82, 33.6], [-6.74, 5.84, 32.89], [-9.36, 4.29, 31.34], [-9.4, 1.07, 31.12], [-6.8, 2.58, 30.47], [-7.54, 5.31, 28.33], [-8.64, 2.3, 27.63], [-0.72, 6.11, 27.71]], "relaxed_positions_A": [[-4.43, 1.88, 6.94], [-4.44, 5.88, 8.32], [-4.43, 1.48, 8.45], [-6.21, 1.51, 9.06], [-4.44, 3.38, 9.19], [-4.44, 4.91, 9.75], [-6.21, 5.21, 10.21], [-4.44, 0.82, 10.69], [-6.21, 1.13, 11.13], [-6.21, 2.66, 11.66], [-4.44, 4.53, 11.83], [-6.21, 4.57, 12.44], [-6.21, 0.15, 12.56], [-4.44, 1.95, 13.94], [-6.21, 4.15, 13.95], [-4.44, 5.95, 15.32], [-4.44, 1.55, 15.46], [-6.21, 1.56, 16.06], [-4.44, 3.43, 16.21], [-4.44, 4.97, 16.75], [-6.21, 5.29, 17.22], [-4.44, 0.85, 17.66], [-6.21, 1.16, 18.13], [-6.21, 2.71, 18.66], [-4.44, 4.58, 18.82], [-6.21, 4.58, 19.42], [-6.21, 0.19, 19.56], [-4.44, 1.99, 20.93], [-6.21, 4.18, 20.94], [-4.34, 6.01, 22.35], [-4.44, 1.63, 22.44], [-6.19, 1.48, 23.06], [-4.39, 3.37, 23.23], [-4.37, 4.95, 23.66], [-6.19, 5.18, 24.21], [-4.41, 0.81, 24.91], [-6.17, 0.79, 25.02], [-6.14, 2.64, 25.81], [-4.61, 4.37, 27.21], [-6.02, 4.63, 26.04], [-6.25, 0.21, 26.94], [-7.05, 2.97, 28.52], [-0.88, 1.88, 6.94], [-0.89, 5.88, 8.32], [-0.89, 1.48, 8.45], [-2.66, 1.51, 9.06], [-0.89, 3.38, 9.19], [-0.89, 4.91, 9.75], [-2.66, 5.21, 10.21], [-0.89, 0.82, 10.69], [-2.67, 1.13, 11.13], [-2.66, 2.66, 11.66], [-0.89, 4.53, 11.83], [-2.66, 4.57, 12.44], [-2.66, 0.15, 12.56], [-0.89, 1.95, 13.94], [-2.66, 4.15, 13.95], [-0.89, 5.95, 15.32], [-0.89, 1.55, 15.46], [-2.66, 1.56, 16.06], [-0.89, 3.43, 16.21], [-0.89, 4.97, 16.75], [-2.66, 5.29, 17.22], [-0.89, 0.85, 17.66], [-2.66, 1.16, 18.13], [-2.66, 2.71, 18.66], [-0.89, 4.58, 18.82], [-2.66, 4.58, 19.42], [-2.66, 0.19, 19.56], [-0.89, 1.99, 20.93], [-2.66, 4.18, 20.94], [-0.9, 6.04, 22.65], [-0.88, 1.71, 22.46], [-2.63, 1.57, 23.24], [-0.87, 3.43, 23.27], [-0.89, 4.95, 23.92], [-2.72, 5.22, 24.47], [-0.88, 0.91, 25.32], [-2.67, 1.15, 25.05], [-2.88, 2.78, 25.79], [-0.91, 4.65, 25.96], [-2.88, 4.5, 26.27], [-2.98, 0.22, 27.01], [-2.26, 4.18, 28.14], [-7.98, 1.88, 6.94], [-7.99, 5.88, 8.32], [-7.98, 1.48, 8.45], [-9.76, 1.51, 9.06], [-7.99, 3.38, 9.19], [-7.99, 4.91, 9.75], [-9.76, 5.21, 10.21], [-7.99, 0.82, 10.69], [-9.76, 1.13, 11.13], [-9.76, 2.66, 11.66], [-7.99, 4.53, 11.83], [-9.76, 4.57, 12.44], [-9.76, 0.15, 12.56], [-7.99, 1.95, 13.94], [-9.76, 4.15, 13.95], [-7.99, 5.95, 15.32], [-7.99, 1.55, 15.46], [-9.76, 1.56, 16.06], [-7.99, 3.43, 16.21], [-7.99, 4.97, 16.75], [-9.76, 5.29, 17.22], [-7.99, 0.85, 17.66], [-9.76, 1.16, 18.13], [-9.76, 2.71, 18.66], [-7.99, 4.58, 18.82], [-9.76, 4.58, 19.42], [-9.76, 0.19, 19.56], [-7.99, 1.99, 20.93], [-9.76, 4.18, 20.94], [-8.05, 5.97, 22.31], [-7.96, 1.69, 22.45], [-9.77, 1.53, 23.19], [-8.01, 3.42, 23.2], [-8.01, 5.02, 23.64], [-9.7, 5.23, 24.47], [-7.95, 0.81, 24.85], [-9.73, 1.06, 24.99], [-9.64, 2.7, 25.73], [-7.87, 4.49, 26.22], [-9.7, 4.35, 26.23], [-9.25, 0.5, 27.09], [-9.96, 4.3, 28.13], [-2.35, 4.34, 41.34], [-2.34, 1.24, 41.34], [-5.02, 5.92, 41.33], [-5.02, 2.79, 39.55], [-1.46, 2.79, 38.89], [-3.22, 5.92, 38.34], [-0.57, 1.23, 36.42], [-0.57, 4.35, 36.42], [-3.23, 2.79, 36.42], [-3.23, 5.92, 34.52], [-5.0, 2.79, 33.89], [-1.44, 2.81, 33.31], [-4.05, 1.2, 31.17], [-4.1, 4.29, 31.49], [-1.42, 6.05, 31.39], [-0.87, 3.27, 29.55], [-3.74, 5.34, 28.75], [-4.66, 2.0, 27.5], [-7.68, 1.22, 41.34], [-7.67, 4.36, 41.34], [-10.34, 2.79, 41.33], [-10.34, 5.91, 39.55], [-6.78, 5.92, 38.89], [-8.55, 2.8, 38.34], [-5.89, 4.35, 36.42], [-5.89, 1.23, 36.42], [-8.55, 5.92, 36.42], [-8.55, 2.79, 34.52], [-10.33, 5.92, 33.89], [-6.63, 5.99, 33.2], [-9.23, 4.39, 31.68], [-9.36, 1.16, 31.42], [-6.76, 2.58, 30.46], [-7.74, 5.29, 28.53], [-7.88, 2.15, 26.86], [-0.74, 6.38, 27.75]], "largest_force_eV_per_A": 0.081}, "notes_on_the_results": {"warnings": ["The Fermi level has reached r²SCAN's own conduction band, whose carriers hold it back, so the barriers are less sure. The edges are read just behind the relaxed atoms.", "The joined cell has rearranged, moving an atom of O in V₂O₅ by 1.6 Å and an atom of Mg in LaMg₂ by 2.2 Å, and another search could end elsewhere.", "The crystals have begun to react or mix, and the values include that. These atoms have lost at least half of their shortest bonds to their own crystal, and are bonded to the other: 2 O of V₂O₅ (from V to Mg) and 1 Mg of LaMg₂ (from Mg to O)."]}, "run_times": ["structure search with the learned potential PET-MAD and D3 (162 atoms): 649 s on 16 vCPUs (AMD EPYC).", "r²SCAN+rVV10 potentials and edges of a bulk crystal in our DFT code (14 atoms): 6 s on 16 vCPUs (AMD EPYC).", "HSE06 band edges of a bulk crystal in our DFT code (14 atoms): 11 s on 16 vCPUs (AMD EPYC).", "r²SCAN+rVV10 relaxation of a slab in our DFT code, 6 runs (36 to 162 atoms): 52 to 2,714 s each on 16 vCPUs (AMD EPYC).", "r²SCAN+rVV10 single point of a slab in our DFT code, 2 runs (162 atoms): 224 to 328 s each on 60 vCPUs (AMD EPYC, Intel Xeon).", "r²SCAN+rVV10 single point of a slab in our DFT code, 3 runs (36 to 126 atoms): 40 to 230 s each on 16 vCPUs (AMD EPYC, Intel Xeon)."]}